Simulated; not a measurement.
{"property": "segregation of a dopant, solute or vacancy to a planar fault", "host": "BN", "host_structure": "zinc-blende", "fault": "coherent twin boundary on (1 1 1)", "guest": "Be on a site of B, at a charge of −1", "series": ["Guests on sites of B at the coherent twin boundary on (1 1 1) in zinc-blende BN"], "definition": "A segregation energy is that of the cell with the guest at a site, less that with it at the reference, 7.6 Å from the fault's middle. A negative one means that the fault binds the guest. The twin is a rotated one, which keeps the crystal's polarity. The cell has a uniform background of opposite charge, and no free carriers. The record is for this charge alone, which needn't be the stable one. The fault is polar: in r²SCAN an electron's potential energy steps by +0.04 eV across it, as the height rises towards the cation face. So a negative guest lies 0.040 eV higher anywhere above the fault, until free carriers screen the step. Its energies are shifted to count from the crystal on the other side, with the repeated cell's own field taken out. Every method takes r²SCAN's step, so they agree more than they otherwise would.", "method": "r²SCAN, with plane waves and PAW, in a fixed periodic cell of 384 sites, in which the faults lie 17 Å apart and the guest 8.8 Å from its images. The learned potential PET-MAD, which knows no charge, relaxed 24 starts, with the guest or its neighbours pushed off each site. r²SCAN relaxed every atom, from each ideal site, shaken and without symmetry. The plane waves faded out smoothly about a cutoff of 510 eV, with Gaussian smearing of 0.01 eV, and energies are taken to zero width. The k-mesh was 3×3×1, shifted off Γ. The DFT code's search for lower electronic states ran on each final structure, and included magnetic ones. HSE06 and PBEsol repeated the main sites as single points on r²SCAN's structures, at 480 and 480 eV. The structures were scaled by 0.999 for PBEsol, which brings the pure host to that functional's own volume. There is no spin–orbit coupling, and no vibration or temperature. Neighbours are listed out to 1.91 Å, or to 1.22 times the nearest one's distance if that is more.", "known_errors": "No segregation energy has been checked against a measurement. Wider or longer cells moved ten guests' energies by 0.003 eV (3%) on average, and at most by 0.019. A search with about three times the starts, and harder shakes, changed one of 32 cases drawn at random by over 0.01 eV: an interstitial H, by 0.08. None of those guests had a lone pair.", "segregation_energy_on_the_site_nearest_the_fault's_middle_eV": {"r2SCAN": -0.045, "HSE06": -0.048, "PBEsol": -0.045}, "agreement": "The methods agree on the sign. They span 0.003, or 7% of their mean size.", "sites": [{"height_ang": -0.79, "segregation_energy_eV": {"r2SCAN": -0.045, "HSE06": -0.048, "PBEsol": -0.045}, "r2SCAN": {"without_the_guest": {"stacking": "hexagonal", "neighbours_ang": "3 N at 1.564, 1 N at 1.576", "bader_charge_e": 2.26}, "neighbours_ang": "3 N at 1.651, 1 N at 1.662", "move_off_the_site_ang": 0.01, "bader_charge_e": 1.7, "gap_on_a_mesh_that_misses_the_band_edges_eV": 4.44}}, {"height_ang": 1.31, "segregation_energy_eV": {"r2SCAN": -0.003, "HSE06": -0.001, "PBEsol": 0.003}, "r2SCAN": {"without_the_guest": {"stacking": "cubic", "neighbours_ang": "4 N at 1.564", "bader_charge_e": 2.27}, "neighbours_ang": "4 N at 1.655", "move_off_the_site_ang": 0.02, "bader_charge_e": 1.71, "gap_on_a_mesh_that_misses_the_band_edges_eV": 4.42}}, {"height_ang": -2.88, "segregation_energy_eV": {"r2SCAN": 0.0}, "r2SCAN": {"without_the_guest": {"stacking": "cubic", "neighbours_ang": "4 N at 1.563", "bader_charge_e": 2.26}, "neighbours_ang": "4 N at 1.649", "move_off_the_site_ang": 0.01, "bader_charge_e": 1.7, "gap_on_a_mesh_that_misses_the_band_edges_eV": 4.39}}, {"height_ang": 3.39, "segregation_energy_eV": {"r2SCAN": 0.041}, "r2SCAN": {"without_the_guest": {"stacking": "cubic", "neighbours_ang": "4 N at 1.563", "bader_charge_e": 2.26}, "neighbours_ang": "4 N at 1.650", "move_off_the_site_ang": 0.01, "bader_charge_e": 1.7, "gap_on_a_mesh_that_misses_the_band_edges_eV": 4.38}}, {"height_ang": -7.04, "segregation_energy_eV": {"r2SCAN": 0.0}, "r2SCAN": {"without_the_guest": {"stacking": "cubic", "neighbours_ang": "4 N at 1.563", "bader_charge_e": 2.26}, "neighbours_ang": "4 N at 1.650", "move_off_the_site_ang": 0.01, "bader_charge_e": 1.7, "gap_on_a_mesh_that_misses_the_band_edges_eV": 4.3}}, {"height_ang": 7.56, "role": "the reference", "stands_at_eV": 0.04, "r2SCAN": {"without_the_guest": {"stacking": "cubic", "neighbours_ang": "4 N at 1.563", "bader_charge_e": 2.26}, "neighbours_ang": "4 N at 1.650", "move_off_the_site_ang": 0.01, "bader_charge_e": 1.7, "gap_on_a_mesh_that_misses_the_band_edges_eV": 4.3}}], "clean_fault_r2SCAN": {"energy_mJ_per_m2": 93.8, "expansion_along_the_normal_ang": 0.019, "volume_for_each_site_ang3": 5.89}, "perfect_crystal_r2SCAN": {"space_group": "F-43m (216)", "unstrained_cell_to_which_the_indices_refer": {"a_ang": 3.61, "b_ang": 3.61, "c_ang": 3.61, "alpha": 90.0, "beta": 90.0, "gamma": 90.0}, "bulk_modulus_at_fixed_shape_and_sites_GPa": 391, "unstrained_gap_eV": 5.0}, "structures_r2SCAN": {"about": "The atoms are those nearest the guest, in Å from it, with z along the fault's normal.", "cell_ang": [[7.657, -4.421, 0.0], [0.0, 8.842, 0.0], [0.0, 0.0, 33.382]], "at_a_height_of_-0.79_ang": ["Be 0.000 0.000 0.000", "N -1.346 0.777 -0.558", "N 0.000 -1.554 -0.558", "N 1.346 0.777 -0.558", "N 0.000 0.000 1.662", "B 1.290 2.199 -0.019", "B 2.549 0.018 -0.019", "B -1.259 -2.217 -0.019", "B 1.259 -2.217 -0.019", "B -2.549 0.018 -0.019", "B -1.290 2.199 -0.019", "B -1.288 0.744 -2.076", "B 0.000 -1.488 -2.076", "B 1.288 0.744 -2.076", "B -1.262 0.729 2.101", "B 0.000 -1.457 2.101", "B 1.262 0.729 2.101"], "at_the_reference": ["Be 0.000 0.000 0.000", "N 1.346 0.777 -0.551", "N 0.000 -1.554 -0.551", "N -1.346 0.777 -0.551", "N 0.000 0.000 1.653", "B 1.288 0.744 -2.067", "B -1.261 -0.728 2.090", "B 1.261 -0.728 2.090", "B 0.000 -1.488 -2.068", "B 0.000 1.456 2.090", "B -1.289 0.744 -2.068", "B 1.290 2.198 -0.014", "B 2.549 0.018 -0.014", "B -1.259 -2.217 -0.014", "B 1.259 -2.216 -0.014", "B -2.549 0.018 -0.014", "B -1.290 2.198 -0.014"]}, "run_times": ["r²SCAN relaxation of the perfect crystal, in the DFT code (2 atoms): 6 s on 8 vCPUs (AMD EPYC).", "r²SCAN relaxation of a fault, with single points of it and of the perfect crystal, in the DFT code, 2 runs (32 to 68 atoms): 139 to 460 s each on 16 vCPUs (Intel Xeon).", "a search of a guest's sites and forms on the learned potential PET-MAD (384 atoms): 344 s on 16 vCPUs (AMD EPYC).", "r²SCAN runs of the wide cell without a guest, in the DFT code, 2 runs (384 atoms): 60 to 224 s each on 16 vCPUs (AMD EPYC, Intel Xeon).", "r²SCAN relaxation and single point of a guest at one site, in the DFT code, 6 runs (384 atoms): 464 to 891 s each on 16 vCPUs (AMD EPYC, Intel Xeon).", "HSE06 single points on r²SCAN's structures, in the DFT code (384 atoms): 2,112 s on 32 vCPUs (AMD EPYC).", "PBEsol search for the perfect crystal's volume, in the DFT code (2 atoms): 4 s on 8 vCPUs (AMD EPYC).", "PBEsol single points on r²SCAN's structures, in the DFT code, 3 runs (384 atoms): 252 to 471 s each on 16 vCPUs (AMD EPYC, Intel Xeon)."]}